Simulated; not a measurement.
{"formula": "NiHf2S4", "space_group": "Cm", "property": "Seebeck coefficient against doping and temperature", "of": {"carriers": "electrons"}, "method": {"name": "Boltzmann equation at a constant relaxation time, on r²SCAN's bands with spin–orbit coupling", "program": "The DFT code and BoltzTraP2 26.3.1", "known_error": "In our tests on 18 doped crystals with gaps under 1 eV in r²SCAN, it missed 76 measured coefficients by 24 μV/K in the median, and nine in ten by under 100."}, "notes": ["BoltzTraP2 interpolated the bands from 538 k-points that symmetry leaves distinct, and misses further points near the edges by about 1 meV.", "Each mass is that of one parabolic band with as many electrons and the same conductivity or Seebeck coefficient. Those are of the electrons alone, and count the undoped crystal's own among them.", "The values without an axis are for grains of all orientations side by side. In so low a symmetry the axes are the conductivity's principal ones, which are found anew at each doping and temperature.", "While one sign of carrier conducts, the coefficient depends on how the relaxation time changes with energy, and not on its length. The second set of values has scattering in proportion to the density of states, which in doped crystals missed measurements by more, nearly always falling short, and sometimes had the wrong sign.", "Doping only moves the Fermi level in the static crystal's bands, which is crude at 10²¹ per cm³. Phonon drag and polarons are left out, and whether the crystal can be so doped or so heated isn't calculated."], "caution": "Some of these results are doubtful; see the notes after them.", "structure": {"cell": {"a": 13.202, "b": 3.657, "c": 6.251, "beta": 118.33}, "sites": [["Ni", "2a", 0, 0, 0], ["Hf", "2a", 0.1776, 0, 0.5025], ["Hf", "2a", 0.6718, 0, 0.0093], ["S", "2a", 0.0508, 0, 0.7089], ["S", "2a", 0.3012, 0, 0.2972], ["S", "2a", 0.5464, 0, 0.2173], ["S", "2a", 0.8017, 0, 0.798]], "relaxed_in": "r²SCAN", "starting_structure": "a guess, made by putting other elements into another crystal's structure, and relaxing or resizing it with learned potentials"}, "values": {"net_doping_per_cm3": [1e+18, 1e+19, 1e+20, 1e+21], "seebeck_coefficient_microvolt_per_K": {"300 K": [-564, -408, -215, -60], "600 K": [-62, -248, -285, -112], "900 K": [-58, -94, -260, -154]}, "seebeck_coefficient_with_scattering_by_density_of_states_microvolt_per_K": {"300 K": [-309, -362, -180, -44], "600 K": [191, 89, -228, -80], "900 K": [106, 93, -86, -107]}, "seebeck_coefficient_by_axis_microvolt_per_K": {"best conducting": {"300 K": [-569, -411, -219, -60], "600 K": [-71, -259, -288, -111], "900 K": [-92, -127, -273, -156]}, "second": {"300 K": [-555, -394, -224, -66], "600 K": [-18, -217, -297, -125], "900 K": [-33, -71, -263, -169]}, "third": {"300 K": [-565, -417, -200, -49], "600 K": [-116, -269, -266, -90], "900 K": [-36, -69, -228, -120]}}, "conductivity_over_relaxation_time_1e18_per_ohm_m_s": {"300 K": [0.036, 0.34, 3.3, 29], "600 K": [0.46, 0.55, 3.1, 27], "900 K": [2.0, 2.0, 3.4, 26]}, "conductivity_over_relaxation_time_by_axis_1e18_per_ohm_m_s": {"best conducting": {"300 K": [0.045, 0.43, 4.3, 39], "600 K": [0.59, 0.71, 4.0, 37], "900 K": [2.4, 2.5, 4.5, 35]}, "second": {"300 K": [0.031, 0.29, 2.9, 28], "600 K": [0.49, 0.54, 2.9, 28], "900 K": [2.1, 2.2, 3.5, 28]}, "third": {"300 K": [0.03, 0.29, 2.8, 19], "600 K": [0.3, 0.39, 2.2, 17], "900 K": [1.3, 1.4, 2.3, 15]}}, "undoped_seebeck_coefficient_microvolt_per_K": {"300 K": 18, "600 K": -36, "900 K": -54}, "undoped_seebeck_coefficient_with_scattering_by_density_of_states_microvolt_per_K": {"300 K": 422, "600 K": 198, "900 K": 107}, "undoped_seebeck_coefficient_by_axis_microvolt_per_K": {"best conducting": {"300 K": 33, "600 K": -45, "900 K": -88}, "second": {"300 K": 132, "600 K": 7, "900 K": -29}, "third": {"300 K": -212, "600 K": -92, "900 K": -32}}, "undoped_conductivity_over_relaxation_time_1e18_per_ohm_m_s": {"300 K": 0.012, "600 K": 0.46, "900 K": 2.0}, "undoped_conductivity_over_relaxation_time_by_axis_1e18_per_ohm_m_s": {"best conducting": {"300 K": 0.015, "600 K": 0.59, "900 K": 2.4}, "second": {"300 K": 0.013, "600 K": 0.5, "900 K": 2.1}, "third": {"300 K": 0.0075, "600 K": 0.3, "900 K": 1.3}}, "undoped_carriers_of_each_sign_per_cm3": {"300 K": 1.5e+17, "600 K": 6.9e+18, "900 K": 3.6e+19}, "fermi_level_above_the_conduction_band_bottom_eV": {"300 K": [-0.12, -0.06, 0.01, 0.14], "600 K": [-0.19, -0.16, -0.05, 0.13], "900 K": [-0.21, -0.19, -0.11, 0.1]}, "conductivity_mass_in_electron_masses": {"300 K": [0.83, 0.84, 0.85, 0.98], "600 K": [0.92, 0.92, 0.93, 1.0], "900 K": [1.0, 1.0, 1.0, 1.1]}, "seebeck_mass_in_electron_masses": {"300 K": [2.4, 2.4, 2.4, 2.0], "600 K": [2.2, 2.2, 2.2, 2.1], "900 K": [2.1, 2.1, 2.1, 2.1]}, "highest_power_factor_over_relaxation_time_1e10_W_per_m_K2_s": {"300 K": 17, "600 K": 37, "900 K": 61}, "doping_at_that_power_factor_per_cm3": {"300 K": 2e+20, "600 K": 5e+20, "900 K": 1e+21}, "seebeck_coefficient_at_that_power_factor_microvolt_per_K": {"300 K": -153, "600 K": -160, "900 K": -154}, "gap_of_these_bands_eV": 0.28}, "ground_state": {"method": "r²SCAN", "program": "dft", "energy_above_hull_meV_per_atom": 13, "magnetic_order": "none"}, "notes_on_the_results": {"notes": ["The undoped crystal's own electrons and holes change the coefficient by 10 μV/K or more up to 10¹⁸ per cm³ at 300 K, up to 10¹⁹ at 600 K and up to 10²⁰ at 900 K, and the second set's often at heavier doping and lower temperature too. Those values hang on the gap, and on giving electrons and holes the same relaxation time. r²SCAN usually makes a gap too narrow. HSE06 gives these bands a gap of 0.88 eV.", "The bands have a gap of 0.28 eV, against a gap of 0.29 eV without spin–orbit coupling.", "Within 0.3 eV of their bottom, the conduction bands have minima at the zone-boundary point k = (0.5, 0.5, −0.5) (2 valleys) and at Γ (one valley, 0.01 eV higher). Here k is in the reciprocal axes of the conventional cell. Valleys with a barrier of under 15 meV between them count as one.", "The undoped values hang on the gap, and the coefficient above all on the assumption that electrons and holes have the same relaxation time. At 600 and 900 K the two sets disagree even in its sign, so the bands alone don't settle it.", "The highest power factor is sought among the dopings of 10¹⁷ to 10²¹ per cm³ that give the coefficient the carriers' own sign, and leave the Fermi level within 0.5 eV of the gap. At 900 K it is still rising at one of those limits.", "The remaining notes are on the crystal's structure and ground state.", "In r²SCAN, a gap as narrow as this crystal's is often half the real one, or less."]}, "run_times": {"this_property": ["r²SCAN+SOC single point with band energies, 3 runs (7 atoms, 135 k-points): from 20 s (bands at 85 k-points) to 40 s (bands at 246 k-points) on 16 vCPUs (AMD EPYC), summing to 96 s.", "BoltzTraP2, band interpolation and Boltzmann transport (7 atoms, 12 bands, 538 irreducible k-points): 13 s on 4 vCPUs (AMD EPYC).", "BoltzTraP2, band interpolation and search for valleys (7 atoms, 12 bands, 538 irreducible k-points): 6 s on 4 vCPUs (AMD EPYC).", "Together these used 27 vCPU-minutes."]}}